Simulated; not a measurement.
{"material": "I4₁/amd HfSiO₄(100) on I4₁/amd ZrSiO₄(100)", "family": "junctions of semiconductors and insulators", "design": {"substrate": "ZrSiO4", "film": "HfSiO4", "fit": 1}, "method": "One abrupt interface between two stoichiometric slabs in vacuum, at 0 K, with the film strained to the substrate. Indices are on the axes of each space group's standard setting. Each crystal was relaxed beforehand in r²SCAN+rVV10 in VASP. The learned potential PET-MAD ranked its faces and endings, and with D3 chose the arrangement, and but for magnetic metals and some other magnets set the film's thinning and inner displacements and each slab's far face, which DFT holds as they are. r²SCAN+rVV10 in our DFT code (PAW, 480 eV, dipole correction) relaxed up to 6 Å on each side of the interface, and the same atoms of each slab alone, for up to three pairs of endings. The values are those of the pair with the highest work of separation less the cost of its two cuts, which is the potential's less what the bare slabs gain in DFT. Band edges are those of the unstrained bulk crystals in HSE06, plus any spin–orbit shift from r²SCAN in VASP, lined up by the atoms' potentials in each slab's middle, and followed to the interface along any field there.", "check_against_measurements": {"summary": "The valence offsets were compared with published measurements on 103 pairs, whatever face was measured, and the conduction offsets on 40, many of them derived from measured gaps. They were 0.91 and 0.93 eV off (root mean square). Half of the valence offsets were within 0.38 eV, but 19 missed by over 1 eV, and the worst by 3.9 eV. Sorted afterwards, those with a face that is said to be made neutral by a partly filled plane, or with a warning of a field, did no better than predicting no change, and those with a gap of over 6 eV were about 1.2 eV off. The work and the dipole are unchecked. About a fifth of the library was added after this comparison: most of its magnets, ordered alloys and semimetals, every crystal of over 24 atoms, and those with Pr, Nd or a noble gas.", "properties": {"valence offset": {"bar": "missed, with a mean error in a change of 0.92 eV, against a bar of 0.35 and 1.76 for predicting no change", "least_change_taken_as_resolved": "0.95 eV"}, "conduction offset": {"bar": "missed, with a mean error in a change of 0.70 eV, against a bar of 0.35 and 1.42 for predicting no change", "least_change_taken_as_resolved": "0.95 eV"}}}, "warnings": ["Nothing tests how far the two crystals would react in time, or whether this interface could be grown. Other faces, endings or oxygen contents can give very different values."], "substrate": {"formula": "ZrSiO4", "space_group": "I4_1/amd", "lattice_lengths_A": [6.605, 6.605, 5.99], "face": "(100)", "cells_in_the_ending": 1, "outer_planes_before_relaxing": "O₂, Zr₂Si₂O₄ at 1.2 Å, O₂ at 2.4 Å", "on_the_relaxed_bare_face": "each element's outermost atom lies at a depth of 0.0 Å for O, 1.1 Å for Si and 1.2 Å for Zr", "hse06_gap_eV": 6.49, "r2scan_rvv10_gap_without_spin_orbit_coupling_eV": 5.27, "spin_orbit_coupling_included": true, "bare_ionisation_energy_eV": 9.0, "bare_electron_affinity_eV": 2.51}, "film": {"formula": "HfSiO4", "space_group": "I4_1/amd", "lattice_lengths_A": [6.557, 6.557, 5.963], "face": "(100)", "cells_in_the_ending": 1, "outer_planes_before_relaxing": "O₂, Hf₂Si₂O₄ at 1.2 Å, O₂ at 2.4 Å", "on_the_relaxed_bare_face": "each element's outermost atom lies at a depth of 0.0 Å for O, 1.0 Å for Si and 1.2 Å for Hf", "note": "The lattice lengths are the unstrained crystal's, and the bare levels the strained film's.", "hse06_gap_eV": 7.29, "r2scan_rvv10_gap_without_spin_orbit_coupling_eV": 6.06, "spin_orbit_coupling_included": true, "bare_ionisation_energy_eV": 9.13, "bare_electron_affinity_eV": 1.84}, "fit": "1 cell of HfSiO₄(100) on 1 of ZrSiO₄(100), with [001] along [001], in 39.6 Å² and 144 atoms; the film is strained by +0.7% and +0.5% in the plane and −0.1% along its normal", "values": {"valence_offset_eV": -0.09, "conduction_offset_eV": 0.71, "work_of_separation_J_per_m2": 2.67, "shortest_distance_across_A": 2.11, "interface_dipole_eV": 0.04, "alignment": "between types I and II, as the two valence edges are nearly level"}, "standard_errors": {}, "definitions": {"valence_offset_eV": "The film's valence edge less the substrate's.", "conduction_offset_eV": "The film's conduction edge less the substrate's.", "work_of_separation_J_per_m2": "The energy to part the interface into two relaxed slabs, with the film still strained.", "shortest_distance_across_A": "The shortest distance between an atom of the substrate and one of the film.", "interface_dipole_eV": "How far joining raises the film's levels against the substrate's, from where a common vacuum level puts them."}, "search": ["the learned potential PET-MAD, with D3's dispersion, relaxed 32 placings, and has a work of separation of 2.64 J/m² for this one", "ZrSiO₄ ends, before relaxing and in one cell of its face, in O₂, Zr₂Si₂O₄ at 1.2 Å, O₂ at 2.4 Å", "HfSiO₄ ends, before relaxing and in one cell of its face, in O₂, Hf₂Si₂O₄ at 1.2 Å, O₂ at 2.4 Å"], "other_endings": [], "bonding": "shortest distance across 2.11 Å (Hf–O, the film's atom first); contacts within 1.17 times their covalent radii and 0.7 Å of both atoms' shortest: Hf–O 5.1 per nm² at 2.11 Å, O–Zr 5.1 per nm² at 2.12 Å", "structure": {"cell_A": [[5.99, 0.0, 0.0], [0.0, 6.605, 0.0], [0.0, 0.0, 51.84]], "symbols": "O O Zr Zr Si Si O O O O O O O O Zr Zr Si Si O O O O O O O O Zr Zr Si Si O O O O O O O O Zr Zr Si Si O O O O O O O O Zr Zr Si Si O O O O O O O O Zr Zr Si Si O O O O O O O O Hf Hf Si Si O O O O O O O O Hf Hf Si Si O O O O O O O O Hf Hf Si Si O O O O O O O O Hf Hf Si Si O O O O O O O O Hf Hf Si Si O O O O O O O O Hf Hf Si Si O O O O O O", "substrate_atoms": 72, "positions_from_the_learned_potential_A": [[4.75, 3.3, 6.66], [5.73, 6.6, 6.66], [1.43, 6.6, 7.88], [3.07, 3.3, 7.88], [5.96, 3.3, 7.72], [4.52, 6.6, 7.72], [1.11, 2.11, 7.7], [3.39, 1.19, 7.7], [1.11, 4.49, 7.7], [3.39, 5.41, 7.7], [5.5, 6.6, 9.06], [4.98, 3.3, 9.06], [1.9, 6.6, 9.91], [2.59, 3.3, 9.91], [4.51, 3.3, 11.13], [5.97, 6.61, 11.13], [2.99, 6.6, 11.13], [1.51, 3.3, 11.13], [4.06, 5.38, 11.14], [0.44, 4.52, 11.14], [4.06, 1.22, 11.13], [0.44, 2.08, 11.14], [2.57, 3.3, 12.35], [1.92, 0.0, 12.35], [4.92, 3.3, 13.22], [5.57, 0.0, 13.22], [1.5, 0.0, 14.43], [2.99, 3.3, 14.43], [0.0, 3.3, 14.43], [4.49, 0.0, 14.43], [1.07, 2.08, 14.43], [3.42, 1.22, 14.43], [1.07, 4.52, 14.43], [3.42, 5.39, 14.43], [5.57, 0.0, 15.65], [4.92, 3.3, 15.65], [1.92, 0.0, 16.52], [2.57, 3.3, 16.52], [4.49, 3.3, 17.74], [0.0, 0.0, 17.74], [2.99, 0.0, 17.74], [1.5, 3.3, 17.74], [4.07, 5.39, 17.74], [0.42, 4.52, 17.74], [4.07, 1.22, 17.74], [0.42, 2.08, 17.74], [2.57, 3.3, 18.95], [1.92, 0.0, 18.95], [4.92, 3.3, 19.82], [5.57, 0.0, 19.82], [1.5, 0.0, 21.04], [3.0, 3.3, 21.04], [0.0, 3.3, 21.04], [4.49, 6.6, 21.04], [1.07, 2.09, 21.04], [3.42, 1.22, 21.04], [1.07, 4.52, 21.04], [3.42, 5.39, 21.04], [5.57, 6.61, 22.25], [4.92, 3.3, 22.25], [1.92, 0.0, 23.13], [2.57, 3.31, 23.13], [4.49, 3.3, 24.34], [5.99, 0.0, 24.34], [2.99, 0.0, 24.34], [1.5, 3.3, 24.34], [4.07, 5.39, 24.34], [0.43, 4.52, 24.34], [4.07, 1.22, 24.34], [0.42, 2.09, 24.34], [2.57, 3.3, 25.56], [1.92, 0.0, 25.56], [1.75, 0.0, 45.18], [2.74, 3.3, 45.18], [4.41, 3.3, 43.96], [0.08, 0.0, 43.96], [2.96, 0.0, 44.13], [1.52, 3.3, 44.13], [4.11, 1.19, 44.14], [0.38, 2.11, 44.14], [4.11, 5.42, 44.14], [0.38, 4.49, 44.13], [2.52, 3.3, 42.79], [1.97, 0.0, 42.79], [4.88, 3.3, 41.94], [5.59, 0.0, 41.94], [1.51, 0.0, 40.74], [2.98, 3.3, 40.74], [5.98, 3.3, 40.73], [4.49, 0.0, 40.73], [1.07, 4.52, 40.73], [3.42, 5.39, 40.73], [1.07, 2.08, 40.73], [3.42, 1.22, 40.73], [5.58, 0.0, 39.52], [4.9, 3.31, 39.52], [1.91, 0.0, 38.67], [2.58, 3.3, 38.67], [4.49, 3.3, 37.46], [0.0, 0.0, 37.46], [3.0, 0.0, 37.46], [1.49, 3.3, 37.46], [4.08, 1.21, 37.46], [0.41, 2.1, 37.46], [4.08, 5.4, 37.46], [0.41, 4.51, 37.46], [2.58, 3.3, 36.25], [1.91, 0.0, 36.25], [4.9, 3.31, 35.39], [5.58, 0.0, 35.39], [1.49, 0.0, 34.18], [3.0, 3.3, 34.18], [0.0, 3.3, 34.18], [4.49, 0.0, 34.18], [1.09, 4.52, 34.18], [3.4, 5.4, 34.18], [1.09, 2.09, 34.18], [3.4, 1.21, 34.18], [5.58, 0.0, 32.97], [4.9, 3.31, 32.97], [1.91, 0.0, 32.12], [2.58, 3.3, 32.12], [4.49, 3.31, 30.9], [0.0, 0.0, 30.9], [3.0, 0.0, 30.91], [1.49, 3.3, 30.91], [4.07, 1.22, 30.91], [0.42, 2.09, 30.91], [4.07, 5.39, 30.91], [0.42, 4.52, 30.91], [2.57, 3.3, 29.69], [1.92, 0.0, 29.7], [4.91, 3.3, 28.84], [5.57, 0.0, 28.84], [1.49, 0.0, 27.63], [3.0, 3.3, 27.63], [0.01, 3.3, 27.63], [4.48, 0.0, 27.63], [1.08, 4.52, 27.63], [3.41, 5.39, 27.63], [1.08, 2.09, 27.63], [3.41, 1.22, 27.63], [5.57, 0.0, 26.42], [4.91, 3.3, 26.42]], "relaxed_positions_A": [[4.75, 3.3, 6.66], [5.73, 6.6, 6.66], [1.43, 6.6, 7.88], [3.07, 3.3, 7.88], [5.96, 3.3, 7.72], [4.52, 6.6, 7.72], [1.11, 2.11, 7.7], [3.39, 1.19, 7.7], [1.11, 4.49, 7.7], [3.39, 5.41, 7.7], [5.5, 6.6, 9.06], [4.98, 3.3, 9.06], [1.9, 6.6, 9.91], [2.59, 3.3, 9.91], [4.51, 3.3, 11.13], [5.97, 6.61, 11.13], [2.99, 6.6, 11.13], [1.51, 3.3, 11.13], [4.06, 5.38, 11.14], [0.44, 4.52, 11.14], [4.06, 1.22, 11.13], [0.44, 2.08, 11.14], [2.57, 3.3, 12.35], [1.92, 0.0, 12.35], [4.92, 3.3, 13.22], [5.57, 0.0, 13.22], [1.5, 0.0, 14.43], [2.99, 3.3, 14.43], [0.0, 3.3, 14.43], [4.49, 0.0, 14.43], [1.07, 2.08, 14.43], [3.42, 1.22, 14.43], [1.07, 4.52, 14.43], [3.42, 5.39, 14.43], [5.57, 0.0, 15.65], [4.92, 3.3, 15.65], [1.92, 0.0, 16.52], [2.57, 3.3, 16.52], [4.49, 3.3, 17.74], [0.0, 0.0, 17.74], [2.99, 0.0, 17.74], [1.5, 3.3, 17.74], [4.07, 5.39, 17.74], [0.42, 4.52, 17.74], [4.07, 1.22, 17.74], [0.42, 2.08, 17.74], [2.57, 3.3, 18.95], [1.92, 0.0, 18.95], [4.92, 3.3, 19.82], [5.57, 0.0, 19.82], [1.5, 0.0, 21.04], [2.99, 3.3, 21.04], [-0.0, 3.3, 21.04], [4.49, 6.61, 21.04], [1.07, 2.08, 21.04], [3.42, 1.22, 21.04], [1.07, 4.52, 21.04], [3.42, 5.39, 21.04], [5.56, 6.61, 22.26], [4.92, 3.3, 22.26], [1.92, 0.0, 23.13], [2.57, 3.3, 23.13], [4.49, 3.3, 24.34], [5.99, 0.0, 24.34], [2.99, 0.0, 24.34], [1.5, 3.3, 24.34], [4.07, 5.39, 24.34], [0.43, 4.52, 24.34], [4.07, 1.22, 24.34], [0.43, 2.09, 24.34], [2.57, 3.3, 25.56], [1.92, 0.0, 25.56], [1.75, -0.0, 45.18], [2.74, 3.3, 45.18], [4.41, 3.3, 43.96], [0.08, 0.0, 43.96], [2.97, 0.0, 44.13], [1.52, 3.3, 44.13], [4.11, 1.19, 44.14], [0.38, 2.11, 44.14], [4.11, 5.42, 44.14], [0.38, 4.49, 44.13], [2.52, 3.3, 42.79], [1.97, 0.0, 42.78], [4.89, 3.3, 41.94], [5.59, 0.0, 41.94], [1.51, 0.0, 40.74], [2.98, 3.3, 40.74], [5.99, 3.3, 40.73], [4.49, -0.0, 40.73], [1.07, 4.52, 40.73], [3.42, 5.39, 40.73], [1.07, 2.08, 40.73], [3.42, 1.22, 40.73], [5.58, 0.0, 39.52], [4.9, 3.3, 39.52], [1.91, 0.0, 38.67], [2.58, 3.3, 38.67], [4.49, 3.3, 37.46], [0.0, 0.0, 37.46], [3.0, 0.0, 37.46], [1.49, 3.3, 37.46], [4.08, 1.21, 37.46], [0.41, 2.09, 37.46], [4.08, 5.4, 37.46], [0.41, 4.51, 37.46], [2.58, 3.3, 36.25], [1.91, 0.0, 36.25], [4.91, 3.3, 35.39], [5.58, 0.0, 35.39], [1.5, 0.0, 34.18], [3.0, 3.3, 34.18], [0.0, 3.3, 34.18], [4.49, 0.0, 34.18], [1.09, 4.51, 34.18], [3.4, 5.4, 34.18], [1.09, 2.09, 34.18], [3.4, 1.21, 34.18], [5.58, 0.0, 32.97], [4.9, 3.3, 32.97], [1.91, 0.0, 32.11], [2.58, 3.3, 32.12], [4.49, 3.3, 30.91], [0.0, 0.0, 30.91], [3.0, 0.0, 30.91], [1.49, 3.3, 30.91], [4.07, 1.22, 30.91], [0.42, 2.09, 30.91], [4.07, 5.39, 30.91], [0.42, 4.52, 30.91], [2.57, 3.3, 29.69], [1.92, 0.0, 29.69], [4.91, 3.3, 28.84], [5.57, 0.0, 28.84], [1.49, 0.0, 27.63], [3.0, 3.3, 27.63], [0.01, 3.3, 27.63], [4.49, 0.0, 27.63], [1.08, 4.52, 27.63], [3.41, 5.39, 27.63], [1.08, 2.08, 27.63], [3.41, 1.22, 27.63], [5.57, 0.0, 26.42], [4.91, 3.3, 26.42]], "largest_force_eV_per_A": 0.065}, "run_times": ["structure search with the learned potential PET-MAD and D3 (144 atoms): 364 s on 16 vCPUs (AMD EPYC).", "r²SCAN+rVV10 potentials and edges of a bulk crystal in our DFT code, 2 runs (12 atoms): 5 to 7 s each on 16 vCPUs (AMD EPYC).", "HSE06 band edges of a bulk crystal in our DFT code, 2 runs (12 atoms): 9 to 29 s each on 16 vCPUs (AMD EPYC, Intel Xeon).", "r²SCAN+rVV10 relaxation of a slab in our DFT code, 3 runs (72 to 144 atoms): 89 to 371 s each on 16 vCPUs (AMD EPYC, Intel Xeon).", "r²SCAN+rVV10 single point of a slab in our DFT code, 3 runs (72 to 144 atoms): 36 to 118 s each on 16 vCPUs (AMD EPYC)."]}